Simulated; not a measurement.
{"formula": "Ba2RhOF6", "space_group": "Cc", "property": "effective masses", "method": {"name": "r²SCAN without spin–orbit coupling or phonons, as the bare bands' conductivity masses, averaged over each edge's carriers at 300 K", "program": "The DFT code and BoltzTraP2 26.3.1", "known_error": "We have no test on magnets, whose masses depend strongly on the functional."}, "notes": ["A carrier's mass is the harmonic mean over directions.", "The distance to the next band is the least at one k-point, among the states within 0.1 eV of the edge.", "The moments are held in their order, which a real crystal may have lost at 300 K. Another order, even of nearly the same energy, can halve or double a heavy mass.", "Values are capped at 50 mₑ. A heavier mass is only rough, and the interpolation's noise can make it far too light.", "Coordinates of k are in the reciprocal axes of the conventional cell.", "The remaining notes are on the crystal's structure and ground state.", "r²SCAN can choose the wrong magnetic order, or give one to a crystal that really has none."], "caution": "Some of these results are doubtful; see the notes after them.", "values": {"electron_mass_mₑ": 1.4, "electron_masses_by_direction_mₑ": {"along c": 0.45, "normal to the bc plane": "over 50", "along b": "over 50"}, "electron_density_of_states_mass_mₑ": 8.2, "effective_density_of_conduction_states_at_300_K_per_cm3": 5.9e+20, "conduction_bottom_at": "zone-boundary point k = (0, 0, 0.5)", "distance_to_the_next_conduction_band_of_its_spin_eV": 1.54, "hole_mass_mₑ": 1.0, "hole_masses_by_direction_mₑ": {"along c": 0.35, "along b": 39, "normal to the bc plane": 40}, "hole_density_of_states_mass_mₑ": 8.5, "effective_density_of_valence_states_at_300_K_per_cm3": 6.2e+20, "valence_top_at": "near k = (0.09, 0.56, 0.3)", "distance_to_the_next_valence_band_of_its_spin_eV": 0.14}, "structure": {"cell": {"a": 11.445, "b": 9.377, "c": 7.035, "beta": 125.48}, "sites": [["Ba", "4a", 0, 0.1208, 0], ["Ba", "4a", 0.2022, 0.3291, 0.6559], ["Rh", "4a", 0.3762, 0.003, 0.5402], ["O", "4a", 0.368, 0.0738, 0.783], ["F", "4a", 0.0026, 0.1479, 0.3754], ["F", "4a", 0.0635, 0.4082, 0.1753], ["F", "4a", 0.1863, 0.089, 0.8893], ["F", "4a", 0.2796, 0.185, 0.3779], ["F", "4a", 0.318, 0.4619, 0.0504], ["F", "4a", 0.4762, 0.1721, 0.2089]], "relaxed_in": "r²SCAN", "starting_structure": "a guess, made by putting other elements into another crystal's structure, and relaxing or resizing it with learned potentials"}, "ground_state": {"method": "r²SCAN", "program": "dft", "energy_above_hull_meV_per_atom": 3, "magnetic_order": "antiferromagnetic"}, "notes_on_the_results": {"notes": ["Electrons, whose edge lies at the zone-boundary point k = (0, 0, 0.5): 0.45 mₑ along c, 240 normal to the bc plane and 290 along b, with a harmonic mean of 1.35. Their density-of-states mass, with all bands and valleys, is 8.21 mₑ. At the edge's own wavevector, the next band of its spin lies 1.78 eV higher. Among the states within 0.1 eV of the edge, that vertical distance falls to about 1.54 eV.", "HSE06 puts the conduction bottom at zone-boundary point k = (1, 0, −0.5), so the electrons' masses may differ from these.", "HSE06 puts the valence top at zone-boundary point k = (1, 0, −0.5), so the holes' masses may differ from these.", "The gap of these bands, 0.48 eV, is well under HSE06's, 1.83, so their edges may be other states than the real ones, or have other shapes.", "The interpolation failed our checks on a uniform k-mesh of 180 points, so these masses are from one of 500, with any finer points near the band edges.", "The remaining notes are on the crystal's structure and ground state.", "In r²SCAN, a gap as narrow as this crystal's is often half the real one, or less."]}, "run_times": {"this_property": ["r²SCAN single point with band energies, 14 runs (20 atoms, 140 k-points, spin-polarised): from 48 s (bands at 2 k-points) to 2.8 min (bands at 392 k-points) on 16 vCPUs (AMD EPYC), summing to 28 min.", "BoltzTraP2, band interpolation and Boltzmann transport (20 atoms, 8 bands, 621 irreducible k-points): 13 s on 4 vCPUs (AMD EPYC).", "BoltzTraP2, band interpolation and Boltzmann transport (20 atoms, 8 bands, 1,806 irreducible k-points): 40 s on 32 vCPUs (AMD EPYC).", "Together these used 8.0 vCPU-hours."]}}